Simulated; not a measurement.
{"material": "R-3m PdCoO₂(0001) on Fmmm Cs₂P₃(001)", "family": "metals on semiconductors and insulators", "design": {"substrate": "Cs2P3", "film": "PdCoO2", "fit": 1}, "method": "One abrupt interface between two stoichiometric slabs in vacuum, at 0 K, with the film strained to the substrate. Indices are on the axes of each space group's standard setting. Each crystal was relaxed beforehand in r²SCAN+rVV10 in VASP. The learned potential PET-MAD ranked its faces and endings, and with D3 chose the arrangement, and but for magnetic metals and some other magnets set the film's thinning and inner displacements and each slab's far face, which DFT holds as they are. r²SCAN+rVV10 in our DFT code (PAW, 480 eV, dipole correction) relaxed up to 6 Å on each side of the interface, and the same atoms of each slab alone, for up to three pairs of endings. The values are those of the pair with the highest work of separation less the cost of its two cuts, which is the potential's less what the bare slabs gain in DFT. Band edges are those of the unstrained bulk crystals in HSE06, plus any spin–orbit shift from r²SCAN in VASP, lined up by the atoms' potentials in each slab's middle, and followed to the interface along any field there.", "check_against_measurements": {"summary": "The barriers were compared with published measurements on 249 pairs, whatever face was measured and with a pair's two barriers related by its measured gap, and were 0.45 eV off for electrons and 0.53 for holes (root mean square), with the largest misses on wide gaps. Their differences between two substrates under one metal beat predicting none, though for electrons only narrowly without the gaps of over 5 eV, but those between two metals on one substrate didn't: they were 0.44 eV off against 0.38, though 70% of those measured at 0.2 eV or more had the right sign. The works were compared with those of 62 pairs, mostly from liquid drops on ceramics or glass and then raised by 28% (the median by which the solid metals' calculated surface energies exceed their liquids' measured surface tensions), and were 0.76 J/m² too high on average, most of all on nitrides, SiC and diamond, and their differences were worse than predicting none (1.04 against 0.54 J/m²). The dipole is unchecked. Where two metals' barriers were calculated to differ by 0.65 eV or more, the measured difference was typically a third of that, so a ranking of metals is the calculation's, and may not hold in real contacts. The 25 electron barriers that were calculated at 0.6 eV or less, with 1.5 eV or more for holes, were 0.5 eV too low on average. About a fifth of the library was added after this comparison: most of its magnets, ordered alloys and semimetals, every crystal of over 24 atoms, and those with Pr, Nd or a noble gas. Eleven electron barriers with those metals, seven of them Cr's, were then 0.77 eV off, or 0.43 without Cr on BN, which was 2.2 eV too low. Three more were stopped unfinished.", "properties": {"electron barrier": {"bar": "missed, with an error in a change of substrate of 0.63 eV, against a bar of 0.40 and 1.31 for predicting no change", "least_change_taken_as_resolved": "0.65 eV"}, "hole barrier": {"bar": "missed, with an error in a change of substrate of 0.80 eV, against a bar of 0.40 and 1.71 for predicting no change", "least_change_taken_as_resolved": "0.8 eV"}}, "failed": {"a barrier's change between two metals on one substrate": "an error of 0.44 eV, against a bar of 0.40 and 0.38 for predicting no change", "work of separation": "an error in a change of 1.04 J/m², against a bar of 0.45 and 0.54 for predicting no change"}}, "known_limit": "Against measurements of liquid metals on crystals with a gap, this method's works of separation did worse than predicting no change. They are those of ideal, clean faces, and can be many times the measured ones, above all on diamond, SiC and nitrides. Our DFT code often warns that a k-mesh, which is shifted off Γ, lacks the crystal's symmetry. For 107 bulk crystals with that warning, the HSE06 gaps were within 0.1 eV of VASP's. Its effect on the slabs is untested.", "warnings": ["Nothing tests how far the two crystals would react in time, or whether this interface could be grown. Other faces, endings or oxygen contents can give very different values."], "caution": "Some of these results are doubtful; see the notes after them.", "substrate": {"formula": "Cs2P3", "space_group": "Fmmm", "lattice_lengths_A": [9.42, 9.976, 14.971], "face": "(001)", "cells_in_the_ending": 1, "outer_planes_before_relaxing": "Cs, P at 1.6 Å, P₂ at 2.7 Å (the cut goes through a plane of Cs₂, and leaves it partly filled, with Cs)", "on_the_relaxed_bare_face": "each element's outermost atom lies at a depth of 0.0 Å for Cs and 1.2 Å for P", "hse06_gap_eV": 1.39, "r2scan_rvv10_gap_without_spin_orbit_coupling_eV": 1.02, "spin_orbit_coupling_included": true, "bare_ionisation_energy_eV": 1.55, "bare_electron_affinity_eV": 0.16}, "film": {"formula": "PdCoO2", "space_group": "R-3m", "lattice_lengths_A": [2.817, 2.817, 17.74], "face": "(0001)", "cells_in_the_ending": 1, "outer_planes_before_relaxing": "O, Co at 1.0 Å, O at 1.9 Å", "on_the_relaxed_bare_face": "each element's outermost atom lies at a depth of 0.0 Å for O, 0.9 Å for Co and 3.8 Å for Pd", "note": "The lattice lengths are the unstrained crystal's, and the bare levels the strained film's.", "bare_work_function_eV": 7.87}, "fit": "20 cells of PdCoO₂(0001) on 3 of Cs₂P₃(001), with [10-10] along [010], in 141.0 Å² and 250 atoms; the film is strained by +2.2% and +0.3% in the plane and −0.2% along its normal", "values": {"electron_barrier_eV": 1.32, "hole_barrier_eV": 0.07, "work_of_separation_J_per_m2": 1.05, "shortest_distance_across_A": 2.8, "interface_dipole_eV": 6.39}, "standard_errors": {"electron_barrier_eV": 0.2, "hole_barrier_eV": 0.2, "interface_dipole_eV": 0.2}, "definitions": {"electron_barrier_eV": "The substrate's conduction edge less the Fermi level.", "hole_barrier_eV": "The Fermi level less the substrate's valence edge.", "work_of_separation_J_per_m2": "The energy to part the interface into two relaxed slabs, with the film still strained.", "shortest_distance_across_A": "The shortest distance between an atom of the substrate and one of the film.", "interface_dipole_eV": "How far joining raises the film's levels against the substrate's, from where a common vacuum level puts them.", "standard_errors": "Rough allowances for tied endings, a field in a slab, charge in r²SCAN's bands or a semimetal's gap on the k-mesh. They aren't statistical, and leave out the method's own error."}, "search": ["the learned potential PET-MAD, with D3's dispersion, relaxed 32 placings of 2 pairs of endings, and has a work of separation of 1.05 J/m² for this one", "Cs₂P₃ ends, before relaxing and in one cell of its face, in Cs, P at 1.6 Å, P₂ at 2.7 Å (the cut goes through a plane of Cs₂, and leaves it partly filled, with Cs)", "PdCoO₂ ends, before relaxing and in one cell of its face, in O, Co at 1.0 Å, O at 1.9 Å"], "other_endings": ["in the same DFT with PdCoO₂ ending in Pd, O at 2.0 Å, Co at 3.0 Å, which ranks 0.57 J/m² behind: electron barrier 1.30 eV, hole barrier 0.09 eV, dipole +2.96 eV and work of separation 0.45 J/m², with a bare work function of 4.43 eV for PdCoO₂ and Pd–Cs nearest across (its joined cell's furthest atom, of Cs, moved 0.34 Å; less sure, for charge in r²SCAN's own bands)"], "bonding": "shortest distance across 2.80 Å (O–Cs, the film's atom first); contacts within 1.17 times their covalent radii and 0.7 Å of both atoms' shortest: O–Cs 6.4 per nm² at 2.80–3.18 Å, Co–Cs 1.4 per nm² at 3.33–3.50 Å", "structure": {"cell_A": [[7.253, 6.849, 0.0], [-13.328, 6.849, 0.0], [0.0, 0.0, 48.0]], "symbols": "Cs P P P Cs Cs P P P Cs Cs P P P Cs Cs P P P Cs Cs P P P Cs Cs P P P Cs Cs P P P Cs Cs P P P Cs Cs P P P Cs Cs P P P Cs Cs P P P Cs Cs P P P Cs Cs P P P Cs Cs P P P Cs Cs P P P Cs Cs P P P Cs Cs P P P Cs Cs P P P Cs Pd O Co O Pd O Co O Pd O Co O Pd O Co O Pd O Co O Pd O Co O Pd O Co O Pd O Co O Pd O Co O Pd O Co O Pd O Co O Pd O Co O Pd O Co O Pd O Co O Pd O Co O Pd O Co O Pd O Co O Pd O Co O Pd O Co O Pd O Co O Pd O Co O Pd O Co O Pd O Co O Pd O Co O Pd O Co O Pd O Co O Pd O Co O Pd O Co O Pd O Co O Pd O Co O Pd O Co O Pd O Co O Pd O Co O Pd O Co O Pd O Co O Pd O Co O Pd O Co O Pd O Co O Pd O Co O Pd O Co O", "substrate_atoms": 90, "positions_from_the_learned_potential_A": [[-6.27, 10.28, 6.56], [-2.84, 10.28, 7.94], [-4.12, 11.61, 9.02], [-1.57, 8.94, 9.02], [-8.03, 5.44, 10.1], [-4.9, 8.26, 10.1], [-1.55, 8.94, 11.16], [-4.14, 11.6, 11.16], [-2.84, 10.27, 12.25], [-3.04, 6.85, 13.84], [-6.27, 10.27, 13.84], [-6.47, 6.85, 15.42], [-0.88, 8.2, 16.51], [-4.8, 12.35, 16.51], [-4.38, 8.82, 17.58], [-8.56, 4.88, 17.58], [-4.8, 12.35, 18.65], [-0.88, 8.2, 18.65], [0.0, 0.0, 19.74], [-6.66, 3.42, 21.32], [-9.9, 6.85, 21.32], [-2.84, 10.27, 22.91], [-4.11, 11.59, 24.02], [-1.58, 8.95, 24.01], [-7.98, 5.44, 25.22], [-4.96, 8.25, 25.22], [-1.59, 8.95, 26.15], [-4.09, 11.58, 26.15], [-2.83, 10.27, 27.24], [-6.53, 3.77, 29.29], [0.2, 3.43, 6.56], [3.63, 3.43, 7.94], [2.35, 4.76, 9.02], [-8.43, 8.94, 9.02], [5.69, 5.44, 10.1], [-11.76, 8.26, 10.1], [-8.41, 8.94, 11.16], [2.33, 4.75, 11.16], [3.63, 3.42, 12.25], [-9.9, 6.85, 13.84], [0.2, 3.42, 13.84], [7.25, 6.85, 15.42], [-7.74, 8.2, 16.51], [1.66, 5.5, 16.51], [2.09, 1.97, 17.58], [5.16, 4.88, 17.58], [1.66, 5.5, 18.65], [-7.74, 8.2, 18.65], [0.39, 6.85, 19.74], [-6.27, 10.27, 21.32], [3.82, 6.85, 21.32], [3.63, 3.42, 22.91], [2.36, 4.75, 24.01], [-8.43, 8.95, 24.01], [5.74, 5.44, 25.3], [-11.83, 8.24, 25.24], [-8.48, 8.94, 26.14], [2.36, 4.73, 26.14], [3.6, 3.41, 27.24], [-6.31, 9.9, 29.31], [-6.66, 3.43, 6.56], [-3.23, 3.43, 7.94], [-4.51, 4.76, 9.02], [-1.96, 2.09, 9.02], [-1.17, 5.44, 10.1], [1.96, 8.26, 10.1], [-1.94, 2.1, 11.16], [-4.53, 4.75, 11.16], [-3.23, 3.42, 12.25], [3.82, 6.85, 13.84], [-6.66, 3.42, 13.84], [0.39, 6.85, 15.42], [-1.27, 1.35, 16.51], [-5.2, 5.5, 16.51], [2.48, 8.82, 17.58], [-1.7, 4.88, 17.58], [-5.2, 5.5, 18.65], [-1.27, 1.35, 18.65], [-6.47, 6.85, 19.74], [0.2, 3.42, 21.32], [-3.04, 6.85, 21.32], [-3.23, 3.42, 22.91], [-4.51, 4.75, 24.0], [-1.97, 2.09, 24.01], [-1.11, 5.45, 25.21], [1.89, 8.25, 25.25], [-1.99, 2.11, 26.14], [-4.47, 4.76, 26.12], [-3.24, 3.43, 27.22], [0.06, 3.53, 29.29], [-1.96, 10.07, 41.44], [-1.98, 10.05, 39.38], [-5.12, 10.97, 38.46], [-3.54, 10.52, 37.52], [-3.54, 10.52, 35.52], [-3.55, 10.53, 33.55], [-4.74, 9.39, 32.6], [-5.11, 10.99, 31.7], [-3.9, 12.12, 41.44], [-3.92, 12.11, 39.38], [6.27, 6.18, 38.46], [-5.48, 12.58, 37.52], [-5.48, 12.58, 35.52], [-5.48, 12.58, 33.55], [-6.69, 11.44, 32.6], [6.28, 6.18, 31.7], [-8.37, 5.96, 41.44], [-8.39, 5.94, 39.38], [-11.53, 6.86, 38.46], [-9.95, 6.41, 37.52], [-9.95, 6.41, 35.51], [-9.95, 6.42, 33.54], [-3.9, 12.13, 32.57], [-11.52, 6.89, 31.7], [-5.59, 6.65, 41.44], [-5.6, 6.63, 39.38], [-8.75, 7.55, 38.46], [-7.17, 7.1, 37.52], [-7.17, 7.1, 35.52], [-7.17, 7.09, 33.55], [-8.38, 5.96, 32.58], [-8.73, 7.57, 31.71], [4.7, 6.65, 41.44], [4.69, 6.63, 39.38], [1.54, 7.55, 38.46], [3.12, 7.1, 37.52], [3.12, 7.1, 35.51], [3.12, 7.1, 33.54], [1.92, 5.97, 32.58], [1.55, 7.57, 31.7], [0.23, 0.48, 41.44], [0.22, 0.47, 39.38], [4.33, 8.23, 38.46], [-1.34, 0.93, 37.52], [-1.35, 0.93, 35.52], [-1.35, 0.93, 33.55], [4.7, 6.65, 32.57], [4.34, 8.26, 31.71], [-10.31, 8.01, 41.44], [-10.33, 8.0, 39.38], [-0.14, 2.07, 38.46], [1.44, 1.62, 37.52], [1.44, 1.61, 35.52], [1.44, 1.61, 33.55], [0.23, 0.48, 32.58], [-0.13, 2.09, 31.71], [-7.53, 8.7, 41.44], [-7.54, 8.68, 39.38], [2.64, 2.75, 38.46], [-9.11, 9.15, 37.52], [-9.11, 9.15, 35.52], [-9.12, 9.16, 33.55], [-10.31, 8.02, 32.57], [2.64, 2.78, 31.7], [-4.75, 9.38, 41.44], [-4.76, 9.37, 39.38], [-7.9, 10.29, 38.46], [-6.32, 9.84, 37.52], [-6.32, 9.84, 35.52], [-6.33, 9.84, 33.56], [-7.54, 8.7, 32.6], [-7.89, 10.3, 31.7], [2.76, 8.7, 41.44], [2.75, 8.68, 39.38], [-0.4, 9.6, 38.46], [1.18, 9.15, 37.52], [1.18, 9.15, 35.52], [1.18, 9.15, 33.55], [-0.02, 8.01, 32.59], [-0.38, 9.62, 31.7], [-1.71, 2.54, 41.44], [-1.72, 2.52, 39.38], [-4.87, 3.44, 38.46], [-3.28, 2.99, 37.52], [-3.29, 2.99, 35.51], [-3.29, 2.99, 33.54], [2.76, 8.7, 32.58], [-4.87, 3.46, 31.69], [1.08, 3.22, 41.44], [1.06, 3.21, 39.38], [-2.08, 4.12, 38.46], [-0.5, 3.67, 37.52], [-0.51, 3.67, 35.52], [-0.51, 3.67, 33.56], [-1.71, 2.53, 32.6], [-2.06, 4.14, 31.69], [3.86, 3.91, 41.44], [3.84, 3.89, 39.38], [0.7, 4.81, 38.46], [2.28, 4.36, 37.52], [2.28, 4.36, 35.52], [2.28, 4.37, 33.55], [1.08, 3.22, 32.62], [0.71, 4.82, 31.71], [-6.69, 11.44, 41.44], [-6.7, 11.42, 39.38], [3.48, 5.49, 38.46], [5.07, 5.04, 37.52], [5.06, 5.04, 35.52], [5.05, 5.04, 33.55], [3.85, 3.91, 32.58], [3.49, 5.51, 31.7], [-6.43, 3.91, 41.44], [-6.45, 3.89, 39.38], [-2.34, 11.66, 38.46], [-8.01, 4.36, 37.52], [-8.01, 4.36, 35.52], [-8.02, 4.36, 33.55], [-1.97, 10.07, 32.59], [-2.32, 11.67, 31.7], [-3.65, 4.59, 41.44], [-3.66, 4.58, 39.38], [-6.81, 5.49, 38.46], [-5.23, 5.04, 37.52], [-5.22, 5.04, 35.52], [-5.22, 5.05, 33.55], [-6.44, 3.91, 32.62], [-6.79, 5.5, 31.69], [-0.87, 5.28, 41.44], [-0.88, 5.26, 39.38], [-4.02, 6.18, 38.46], [-2.44, 5.73, 37.52], [-2.44, 5.73, 35.51], [-2.45, 5.72, 33.54], [-3.65, 4.6, 32.57], [-4.02, 6.19, 31.7], [1.92, 5.96, 41.44], [1.9, 5.94, 39.38], [-1.24, 6.86, 38.46], [0.34, 6.41, 37.52], [0.34, 6.41, 35.52], [0.34, 6.41, 33.55], [-0.87, 5.28, 32.6], [-1.22, 6.87, 31.71], [-2.81, 7.33, 41.44], [-2.82, 7.31, 39.38], [-5.96, 8.23, 38.46], [-4.38, 7.78, 37.52], [-4.38, 7.78, 35.52], [-4.39, 7.78, 33.54], [-5.59, 6.64, 32.58], [-5.95, 8.25, 31.69], [-0.02, 8.01, 41.44], [-0.04, 8.0, 39.38], [-3.18, 8.92, 38.46], [-1.6, 8.47, 37.52], [-1.6, 8.46, 35.52], [-1.61, 8.46, 33.55], [-2.81, 7.33, 32.57], [-3.17, 8.94, 31.71]], "relaxed_positions_A": [[-6.27, 10.28, 6.56], [-2.84, 10.28, 7.94], [-4.12, 11.61, 9.02], [-1.57, 8.94, 9.02], [-8.03, 5.44, 10.1], [-4.9, 8.26, 10.1], [-1.55, 8.94, 11.16], [-4.14, 11.6, 11.16], [-2.84, 10.27, 12.25], [-3.04, 6.85, 13.84], [-6.27, 10.27, 13.84], [-6.47, 6.85, 15.42], [-0.88, 8.2, 16.51], [-4.8, 12.35, 16.51], [-4.38, 8.82, 17.58], [-8.56, 4.88, 17.58], [-4.8, 12.35, 18.65], [-0.88, 8.2, 18.65], [0.0, 0.0, 19.74], [-6.66, 3.42, 21.32], [-9.9, 6.85, 21.32], [-2.84, 10.27, 22.91], [-4.14, 11.6, 24.04], [-1.55, 8.94, 24.03], [-8.0, 5.45, 25.24], [-4.94, 8.25, 25.24], [-1.56, 8.96, 26.16], [-4.12, 11.58, 26.16], [-2.84, 10.27, 27.27], [-6.55, 3.77, 29.3], [0.2, 3.43, 6.56], [3.63, 3.43, 7.94], [2.35, 4.76, 9.02], [-8.43, 8.94, 9.02], [5.69, 5.44, 10.1], [-11.76, 8.26, 10.1], [-8.41, 8.94, 11.16], [2.33, 4.75, 11.16], [3.63, 3.42, 12.25], [-9.9, 6.85, 13.84], [0.2, 3.42, 13.84], [7.25, 6.85, 15.42], [-7.74, 8.2, 16.51], [1.66, 5.5, 16.51], [2.09, 1.97, 17.58], [5.16, 4.88, 17.58], [1.66, 5.5, 18.65], [-7.74, 8.2, 18.65], [0.39, 6.85, 19.74], [-6.27, 10.27, 21.32], [3.82, 6.85, 21.32], [3.63, 3.42, 22.91], [2.33, 4.75, 24.04], [-8.41, 8.94, 24.03], [5.72, 5.45, 25.33], [-11.82, 8.23, 25.26], [-8.45, 8.94, 26.16], [2.33, 4.72, 26.16], [3.59, 3.39, 27.27], [-6.3, 9.93, 29.33], [-6.66, 3.43, 6.56], [-3.23, 3.43, 7.94], [-4.51, 4.76, 9.02], [-1.96, 2.09, 9.02], [-1.17, 5.44, 10.1], [1.96, 8.26, 10.1], [-1.94, 2.1, 11.16], [-4.53, 4.75, 11.16], [-3.23, 3.42, 12.25], [3.82, 6.85, 13.84], [-6.66, 3.42, 13.84], [0.39, 6.85, 15.42], [-1.27, 1.35, 16.51], [-5.2, 5.5, 16.51], [2.48, 8.82, 17.58], [-1.7, 4.88, 17.58], [-5.2, 5.5, 18.65], [-1.27, 1.35, 18.65], [-6.47, 6.85, 19.74], [0.2, 3.42, 21.32], [-3.04, 6.85, 21.32], [-3.23, 3.42, 22.91], [-4.54, 4.76, 24.01], [-1.95, 2.09, 24.04], [-1.14, 5.46, 25.24], [1.91, 8.24, 25.29], [-1.97, 2.13, 26.16], [-4.51, 4.77, 26.14], [-3.25, 3.45, 27.25], [-0.02, 3.56, 29.3], [-1.96, 10.07, 41.44], [-1.98, 10.06, 39.38], [-5.12, 10.98, 38.46], [-3.54, 10.53, 37.52], [-3.54, 10.52, 35.52], [-3.54, 10.52, 33.54], [-4.74, 9.38, 32.59], [-5.11, 10.99, 31.68], [-3.9, 12.13, 41.44], [-3.92, 12.11, 39.38], [6.27, 6.18, 38.46], [-5.48, 12.58, 37.52], [-5.48, 12.58, 35.52], [-5.48, 12.57, 33.54], [-6.69, 11.44, 32.6], [6.29, 6.18, 31.68], [-8.37, 5.96, 41.44], [-8.39, 5.95, 39.38], [-11.53, 6.87, 38.46], [-9.95, 6.42, 37.52], [-9.95, 6.41, 35.51], [-9.95, 6.41, 33.53], [-3.89, 12.13, 32.58], [-11.52, 6.88, 31.69], [-5.59, 6.65, 41.44], [-5.6, 6.63, 39.38], [-8.75, 7.55, 38.46], [-7.16, 7.1, 37.52], [-7.17, 7.1, 35.52], [-7.17, 7.09, 33.54], [-8.37, 5.96, 32.58], [-8.73, 7.56, 31.69], [4.7, 6.65, 41.44], [4.69, 6.63, 39.38], [1.54, 7.55, 38.46], [3.13, 7.1, 37.52], [3.13, 7.1, 35.51], [3.13, 7.1, 33.54], [1.93, 5.97, 32.58], [1.56, 7.56, 31.68], [0.23, 0.48, 41.44], [0.22, 0.47, 39.38], [4.33, 8.24, 38.46], [-1.34, 0.94, 37.52], [-1.35, 0.93, 35.52], [-1.35, 0.93, 33.54], [4.71, 6.64, 32.57], [4.34, 8.25, 31.69], [-10.31, 8.02, 41.44], [-10.33, 8.0, 39.38], [-0.14, 2.07, 38.46], [1.44, 1.62, 37.52], [1.44, 1.62, 35.52], [1.44, 1.61, 33.54], [0.24, 0.47, 32.58], [-0.12, 2.08, 31.69], [-7.53, 8.7, 41.44], [-7.54, 8.69, 39.38], [2.64, 2.76, 38.46], [-9.11, 9.16, 37.52], [-9.11, 9.15, 35.52], [-9.11, 9.15, 33.54], [-10.31, 8.02, 32.57], [2.64, 2.77, 31.68], [-4.75, 9.39, 41.44], [-4.76, 9.37, 39.38], [-7.9, 10.29, 38.46], [-6.32, 9.84, 37.52], [-6.32, 9.84, 35.52], [-6.33, 9.83, 33.55], [-7.53, 8.7, 32.59], [-7.89, 10.3, 31.68], [2.76, 8.7, 41.44], [2.75, 8.69, 39.38], [-0.4, 9.61, 38.46], [1.19, 9.16, 37.52], [1.19, 9.15, 35.52], [1.19, 9.14, 33.55], [-0.02, 8.01, 32.59], [-0.38, 9.62, 31.69], [-1.71, 2.54, 41.44], [-1.72, 2.52, 39.38], [-4.87, 3.44, 38.46], [-3.28, 2.99, 37.52], [-3.28, 2.99, 35.51], [-3.29, 2.99, 33.54], [2.76, 8.7, 32.58], [-4.86, 3.45, 31.68], [1.08, 3.22, 41.44], [1.06, 3.21, 39.38], [-2.08, 4.13, 38.46], [-0.5, 3.68, 37.52], [-0.5, 3.67, 35.52], [-0.51, 3.67, 33.55], [-1.71, 2.53, 32.59], [-2.06, 4.14, 31.67], [3.86, 3.91, 41.44], [3.85, 3.89, 39.38], [0.7, 4.81, 38.46], [2.28, 4.36, 37.52], [2.28, 4.36, 35.52], [2.28, 4.36, 33.54], [1.08, 3.22, 32.61], [0.72, 4.82, 31.69], [-6.69, 11.44, 41.44], [-6.7, 11.43, 39.38], [3.48, 5.5, 38.46], [5.07, 5.05, 37.52], [5.06, 5.04, 35.52], [5.06, 5.04, 33.54], [3.85, 3.91, 32.58], [3.5, 5.51, 31.69], [-6.43, 3.91, 41.44], [-6.45, 3.89, 39.38], [-2.34, 11.66, 38.46], [-8.01, 4.36, 37.52], [-8.01, 4.36, 35.52], [-8.02, 4.36, 33.55], [-1.97, 10.07, 32.58], [-2.32, 11.67, 31.68], [-3.65, 4.59, 41.44], [-3.66, 4.58, 39.38], [-6.81, 5.5, 38.46], [-5.22, 5.05, 37.52], [-5.22, 5.05, 35.52], [-5.22, 5.04, 33.54], [-6.43, 3.9, 32.62], [-6.79, 5.49, 31.68], [-0.86, 5.28, 41.44], [-0.88, 5.26, 39.38], [-4.02, 6.18, 38.46], [-2.44, 5.73, 37.52], [-2.44, 5.73, 35.51], [-2.45, 5.73, 33.53], [-3.64, 4.59, 32.57], [-4.01, 6.19, 31.68], [1.92, 5.96, 41.44], [1.9, 5.95, 39.38], [-1.24, 6.87, 38.46], [0.34, 6.42, 37.52], [0.34, 6.42, 35.52], [0.34, 6.41, 33.54], [-0.87, 5.28, 32.59], [-1.22, 6.87, 31.69], [-2.8, 7.33, 41.44], [-2.82, 7.32, 39.38], [-5.96, 8.24, 38.46], [-4.38, 7.79, 37.52], [-4.38, 7.78, 35.52], [-4.38, 7.78, 33.54], [-5.58, 6.64, 32.58], [-5.95, 8.25, 31.68], [-0.02, 8.02, 41.44], [-0.04, 8.0, 39.38], [-3.18, 8.92, 38.46], [-1.6, 8.47, 37.52], [-1.6, 8.47, 35.52], [-1.6, 8.46, 33.54], [-2.8, 7.33, 32.57], [-3.17, 8.94, 31.69]], "largest_force_eV_per_A": 0.031}, "notes_on_the_results": {"warnings": ["Cs₂P₃'s bare levels, and so the dipole, are those of its partly filled plane, and may be far from a real surface's. So may the line-up, where the crystals hardly bond.", "The Fermi level has reached r²SCAN's own valence band, whose carriers hold it back, so the barriers are less sure. The edges are read just behind the relaxed atoms."]}, "run_times": ["structure search with the learned potential PET-MAD and D3 (250 atoms): 500 s on 16 vCPUs (AMD EPYC).", "r²SCAN+rVV10 potentials and edges of a bulk crystal in our DFT code (10 atoms): 7 s on 16 vCPUs (AMD EPYC).", "HSE06 band edges of a bulk crystal in our DFT code (10 atoms): 12 s on 16 vCPUs (Intel Xeon).", "r²SCAN+rVV10 relaxation of a slab in our DFT code, 5 runs (90 to 250 atoms): 66 to 1,864 s each on 16 vCPUs (AMD EPYC, Intel Xeon).", "r²SCAN+rVV10 single point of a slab in our DFT code, 2 runs (250 atoms): 392 to 423 s each on 60 vCPUs (AMD EPYC).", "r²SCAN+rVV10 single point of a slab in our DFT code, 3 runs (90 to 160 atoms): 91 to 256 s each on 16 vCPUs (AMD EPYC, Intel Xeon)."]}